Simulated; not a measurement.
{"material": "Pmn2₁ WTe₂(001) on F-43m LuNiSb(110)", "family": "metals on semiconductors and insulators", "design": {"substrate": "LuNiSb", "film": "WTe2", "fit": 1}, "method": "One abrupt interface between two stoichiometric slabs in vacuum, at 0 K, with the film strained to the substrate. Indices are on the axes of each space group's standard setting. Each crystal was relaxed beforehand in r²SCAN+rVV10 in VASP. The learned potential PET-MAD ranked its faces and endings, and with D3 chose the arrangement, and but for magnetic metals and some other magnets set the film's thinning and inner displacements and each slab's far face, which DFT holds as they are. r²SCAN+rVV10 in our DFT code (PAW, 480 eV, dipole correction) relaxed up to 6 Å on each side of the interface, and the same atoms of each slab alone, for up to three pairs of endings. The values are those of the pair with the highest work of separation less the cost of its two cuts, which is the potential's less what the bare slabs gain in DFT. Band edges are those of the unstrained bulk crystals in HSE06, plus any spin–orbit shift from r²SCAN in VASP, lined up by the atoms' potentials in each slab's middle, and followed to the interface along any field there.", "check_against_measurements": {"summary": "The barriers were compared with published measurements on 249 pairs, whatever face was measured and with a pair's two barriers related by its measured gap, and were 0.45 eV off for electrons and 0.53 for holes (root mean square), with the largest misses on wide gaps. Their differences between two substrates under one metal beat predicting none, though for electrons only narrowly without the gaps of over 5 eV, but those between two metals on one substrate didn't: they were 0.44 eV off against 0.38, though 70% of those measured at 0.2 eV or more had the right sign. The works were compared with those of 62 pairs, mostly from liquid drops on ceramics or glass and then raised by 28% (the median by which the solid metals' calculated surface energies exceed their liquids' measured surface tensions), and were 0.76 J/m² too high on average, most of all on nitrides, SiC and diamond, and their differences were worse than predicting none (1.04 against 0.54 J/m²). The dipole is unchecked. Where two metals' barriers were calculated to differ by 0.65 eV or more, the measured difference was typically a third of that, so a ranking of metals is the calculation's, and may not hold in real contacts. The 25 electron barriers that were calculated at 0.6 eV or less, with 1.5 eV or more for holes, were 0.5 eV too low on average. About a fifth of the library was added after this comparison: most of its magnets, ordered alloys and semimetals, every crystal of over 24 atoms, and those with Pr, Nd or a noble gas. Eleven electron barriers with those metals, seven of them Cr's, were then 0.77 eV off, or 0.43 without Cr on BN, which was 2.2 eV too low. Three more were stopped unfinished.", "properties": {"electron barrier": {"bar": "missed, with an error in a change of substrate of 0.63 eV, against a bar of 0.40 and 1.31 for predicting no change", "least_change_taken_as_resolved": "0.65 eV"}, "hole barrier": {"bar": "missed, with an error in a change of substrate of 0.80 eV, against a bar of 0.40 and 1.71 for predicting no change", "least_change_taken_as_resolved": "0.8 eV"}}, "failed": {"a barrier's change between two metals on one substrate": "an error of 0.44 eV, against a bar of 0.40 and 0.38 for predicting no change", "work of separation": "an error in a change of 1.04 J/m², against a bar of 0.45 and 0.54 for predicting no change"}}, "known_limit": "Against measurements of liquid metals on crystals with a gap, this method's works of separation did worse than predicting no change. They are those of ideal, clean faces, and can be many times the measured ones, above all on diamond, SiC and nitrides. Where our DFT code holds a lanthanide's 4f shell in the core, it uses pslibrary's PAW files with an added f projector. That projector was set by agreement with VASP, so a repeat in VASP isn't wholly independent.", "warnings": ["The 4f electrons of Lu are held in the core, as for a trivalent atom, by pslibrary's PAW files with an added f projector that was set by agreement with VASP.", "Nothing tests how far the two crystals would react in time, or whether this interface could be grown. Other faces, endings or oxygen contents can give very different values."], "caution": "Some of these results are doubtful; see the notes after them.", "substrate": {"formula": "LuNiSb", "space_group": "F-43m", "lattice_lengths_A": [6.199, 6.199, 6.199], "face": "(110)", "cells_in_the_ending": 1, "outer_planes_before_relaxing": "LuNiSb, LuNiSb at 2.2 Å", "on_the_relaxed_bare_face": "each element's outermost atom lies at a depth of 0.0 Å for Sb, 0.2 Å for Lu and 0.3 Å for Ni", "hse06_gap_eV": 0.34, "r2scan_rvv10_gap_without_spin_orbit_coupling_eV": 0.32, "spin_orbit_coupling_included": true, "bare_ionisation_energy_eV": 3.83, "bare_electron_affinity_eV": 3.48}, "film": {"formula": "WTe2", "space_group": "Pmn2_1", "lattice_lengths_A": [3.497, 6.279, 14.387], "face": "(001)", "cells_in_the_ending": 1, "outer_planes_before_relaxing": "Te, Te at 0.6 Å, W₂ at 2.1 Å", "on_the_relaxed_bare_face": "each element's outermost atom lies at a depth of 0.0 Å for Te and 2.0 Å for W", "note": "The lattice lengths are the unstrained crystal's, and the bare levels the strained film's.", "bare_work_function_eV": 4.67}, "fit": "5 cells of WTe₂(001) on 4 of LuNiSb(110), with [010] along [001], in 108.7 Å² and 192 atoms; the film is strained by +0.3% and −1.3% in the plane and +0.7% along its normal", "values": {"electron_barrier_eV": 0.4, "hole_barrier_eV": -0.05, "work_of_separation_J_per_m2": 0.87, "shortest_distance_across_A": 2.47, "interface_dipole_eV": 0.79}, "standard_errors": {"electron_barrier_eV": 0.2, "hole_barrier_eV": 0.2, "interface_dipole_eV": 0.2}, "definitions": {"electron_barrier_eV": "The substrate's conduction edge less the Fermi level.", "hole_barrier_eV": "The Fermi level less the substrate's valence edge.", "work_of_separation_J_per_m2": "The energy to part the interface into two relaxed slabs, with the film still strained.", "shortest_distance_across_A": "The shortest distance between an atom of the substrate and one of the film.", "interface_dipole_eV": "How far joining raises the film's levels against the substrate's, from where a common vacuum level puts them.", "standard_errors": "Rough allowances for tied endings, a field in a slab, charge in r²SCAN's bands or a semimetal's gap on the k-mesh. They aren't statistical, and leave out the method's own error."}, "search": ["the learned potential PET-MAD, with D3's dispersion, relaxed 32 placings, and has a work of separation of 1.04 J/m² for this one", "LuNiSb ends, before relaxing and in one cell of its face, in LuNiSb, LuNiSb at 2.2 Å", "WTe₂ ends, before relaxing and in one cell of its face, in Te, Te at 0.6 Å, W₂ at 2.1 Å"], "other_endings": [], "bonding": "shortest distance across 2.47 Å (Te–Ni, the film's atom first); contacts within 1.17 times their covalent radii and 0.7 Å of both atoms' shortest: Te–Ni 3.7 per nm² at 2.47–2.74 Å, Te–Lu 5.5 per nm² at 3.09–3.29 Å", "structure": {"cell_A": [[0.0, 6.199, 0.0], [-17.532, 0.0, 0.0], [0.0, 0.0, 50.4]], "symbols": "Lu Ni Sb Lu Ni Sb Lu Ni Sb Lu Ni Sb Lu Ni Sb Lu Ni Sb Lu Ni Sb Lu Ni Sb Lu Ni Sb Lu Ni Sb Lu Ni Sb Lu Ni Sb Lu Ni Sb Lu Ni Sb Lu Ni Sb Lu Ni Sb Lu Ni Sb Lu Ni Sb Lu Ni Sb Lu Ni Sb Lu Ni Sb Lu Ni Sb Lu Ni Sb Lu Ni Sb Lu Ni Sb Lu Ni Sb Lu Ni Sb Lu Ni Sb Lu Ni Sb Lu Ni Sb Lu Ni Sb Lu Ni Sb Lu Ni Sb Lu Ni Sb Lu Ni Sb Lu Ni Sb Lu Ni Sb Lu Ni Sb Lu Ni Sb Lu Ni Sb Lu Ni Sb Lu Ni Sb Lu Ni Sb Lu Ni Sb Te Te W W Te Te Te Te W W Te Te Te Te W W Te Te Te Te W W Te Te Te Te W W Te Te Te Te W W Te Te Te Te W W Te Te Te Te W W Te Te Te Te W W Te Te Te Te W W Te Te", "substrate_atoms": 132, "positions_from_the_learned_potential_A": [[-13.15, 0.01, 7.32], [-10.96, 4.6, 7.47], [-13.15, 3.12, 7.24], [-10.96, 3.09, 9.5], [-13.15, 1.53, 9.53], [-10.96, 0.01, 9.51], [-13.15, 6.19, 11.71], [-10.96, 4.65, 11.71], [-13.15, 3.09, 11.71], [-10.96, 3.1, 13.9], [-13.15, 1.55, 13.9], [-10.96, 0.0, 13.9], [-13.15, 6.2, 16.09], [-10.96, 4.65, 16.09], [-13.15, 3.1, 16.09], [-10.96, 3.1, 18.28], [-13.15, 1.55, 18.28], [-10.96, 0.0, 18.28], [-13.15, 0.0, 20.47], [-10.96, 4.65, 20.47], [-13.15, 3.1, 20.47], [-10.96, 3.1, 22.66], [-13.15, 1.55, 22.66], [-10.96, 0.0, 22.66], [-13.15, 6.2, 24.9], [-10.97, 4.66, 24.86], [-13.15, 3.09, 24.86], [-10.97, 3.15, 27.06], [-13.15, 1.53, 27.1], [-10.95, 0.05, 27.16], [-13.15, 0.15, 29.53], [-10.86, 4.68, 29.25], [-13.14, 3.2, 29.17], [-8.77, 0.01, 7.32], [-6.57, 4.6, 7.47], [-8.77, 3.12, 7.24], [-6.57, 3.09, 9.5], [-8.77, 1.53, 9.53], [-6.57, 0.01, 9.51], [-8.77, 6.19, 11.71], [-6.57, 4.65, 11.71], [-8.77, 3.09, 11.71], [-6.57, 3.1, 13.9], [-8.77, 1.55, 13.9], [-6.57, 0.0, 13.9], [-8.77, 6.2, 16.09], [-6.57, 4.65, 16.09], [-8.77, 3.1, 16.09], [-6.57, 3.1, 18.28], [-8.77, 1.55, 18.28], [-6.57, 0.0, 18.28], [-8.77, 0.0, 20.47], [-6.57, 4.65, 20.47], [-8.77, 3.1, 20.47], [-6.57, 3.1, 22.66], [-8.77, 1.55, 22.66], [-6.57, 0.0, 22.66], [-8.78, 6.18, 24.86], [-6.58, 4.66, 24.83], [-8.78, 3.08, 24.83], [-6.56, 3.11, 26.96], [-8.76, 1.52, 27.0], [-6.56, 0.03, 27.07], [-8.67, 0.18, 29.4], [-6.54, 4.69, 29.19], [-8.71, 3.17, 29.03], [-4.38, 0.01, 7.32], [-2.19, 4.6, 7.47], [-4.38, 3.12, 7.24], [-2.19, 3.09, 9.5], [-4.38, 1.53, 9.53], [-2.19, 0.01, 9.51], [-4.38, 6.19, 11.71], [-2.19, 4.65, 11.71], [-4.38, 3.09, 11.71], [-2.19, 3.1, 13.9], [-4.38, 1.55, 13.9], [-2.19, 0.0, 13.9], [-4.38, 6.2, 16.09], [-2.19, 4.65, 16.09], [-4.38, 3.1, 16.09], [-2.19, 3.1, 18.28], [-4.38, 1.55, 18.28], [-2.19, 0.0, 18.28], [-4.38, 0.0, 20.47], [-2.19, 4.65, 20.47], [-4.38, 3.1, 20.47], [-2.19, 3.1, 22.66], [-4.38, 1.55, 22.66], [-2.19, 0.0, 22.66], [-4.38, 6.17, 24.84], [-2.18, 4.66, 24.83], [-4.38, 3.08, 24.81], [-2.2, 3.12, 26.97], [-4.38, 1.51, 26.97], [-2.2, 0.03, 27.08], [-4.38, 0.17, 29.4], [-2.24, 4.69, 29.22], [-4.39, 3.16, 29.0], [-17.53, 0.01, 7.32], [-15.34, 4.6, 7.47], [-0.0, 3.12, 7.24], [-15.34, 3.09, 9.5], [-0.0, 1.53, 9.53], [-15.34, 0.01, 9.51], [-0.0, 6.19, 11.71], [-15.34, 4.65, 11.71], [-0.0, 3.09, 11.71], [-15.34, 3.1, 13.9], [0.0, 1.55, 13.9], [-15.34, 0.0, 13.9], [0.0, 6.2, 16.09], [-15.34, 4.65, 16.09], [0.0, 3.1, 16.09], [-15.34, 3.1, 18.28], [0.0, 1.55, 18.28], [-15.34, 0.0, 18.28], [0.0, 0.0, 20.47], [-15.34, 4.65, 20.47], [0.0, 3.1, 20.47], [-15.34, 3.1, 22.66], [0.0, 1.55, 22.66], [-15.34, 0.0, 22.66], [-17.52, 6.18, 24.87], [-15.33, 4.66, 24.87], [-17.52, 3.08, 24.83], [-15.33, 3.15, 27.06], [-0.01, 1.52, 27.0], [-15.35, 0.05, 27.16], [-0.1, 0.18, 29.41], [-15.43, 4.68, 29.26], [-0.06, 3.17, 29.04], [-2.61, 0.95, 43.16], [-0.86, 4.07, 42.56], [-0.86, 0.33, 41.18], [-2.63, 2.53, 40.97], [-2.63, 5.0, 39.6], [-0.87, 1.92, 38.99], [-0.87, 5.51, 35.88], [-2.6, 2.48, 35.12], [-2.49, 6.16, 33.84], [-0.68, 3.95, 33.66], [-0.77, 1.49, 32.31], [-2.5, 4.54, 31.71], [-6.12, 0.95, 43.16], [-4.37, 4.07, 42.56], [-4.37, 0.33, 41.18], [-6.13, 2.53, 40.97], [-6.13, 5.0, 39.6], [-4.38, 1.92, 38.99], [-4.37, 5.57, 35.72], [-6.15, 2.45, 35.17], [-6.28, 6.17, 33.83], [-4.43, 3.97, 33.55], [-4.38, 1.43, 32.33], [-6.25, 4.59, 31.65], [-9.63, 0.95, 43.16], [-7.88, 4.07, 42.56], [-7.87, 0.33, 41.18], [-9.64, 2.53, 40.97], [-9.64, 5.0, 39.6], [-7.89, 1.92, 38.99], [-7.85, 5.49, 35.9], [-9.56, 2.45, 35.41], [-9.62, 0.02, 33.98], [-7.99, 3.95, 33.65], [-7.96, 1.5, 32.28], [-9.82, 4.68, 31.73], [-13.13, 0.95, 43.16], [-11.38, 4.07, 42.56], [-11.38, 0.33, 41.18], [-13.15, 2.53, 40.97], [-13.15, 5.0, 39.6], [-11.39, 1.92, 38.99], [-11.34, 5.63, 36.04], [-13.15, 2.56, 35.45], [-13.19, 0.06, 34.18], [-11.25, 3.99, 33.9], [-11.43, 1.54, 32.52], [-13.13, 4.62, 32.12], [-16.64, 0.95, 43.16], [-14.89, 4.07, 42.56], [-14.89, 0.33, 41.18], [-16.65, 2.53, 40.97], [-16.65, 5.0, 39.6], [-14.9, 1.92, 38.99], [-14.95, 5.59, 36.08], [-16.69, 2.45, 35.43], [-16.58, 0.03, 33.99], [-15.03, 3.98, 33.9], [-14.84, 1.55, 32.47], [-16.44, 4.69, 31.72]], "relaxed_positions_A": [[-13.15, 0.01, 7.32], [-10.96, 4.6, 7.47], [-13.15, 3.12, 7.24], [-10.96, 3.09, 9.5], [-13.15, 1.53, 9.53], [-10.96, 0.01, 9.51], [-13.15, 6.19, 11.71], [-10.96, 4.65, 11.71], [-13.15, 3.09, 11.71], [-10.96, 3.1, 13.9], [-13.15, 1.55, 13.9], [-10.96, 0.0, 13.9], [-13.15, 6.2, 16.09], [-10.96, 4.65, 16.09], [-13.15, 3.1, 16.09], [-10.96, 3.1, 18.28], [-13.15, 1.55, 18.28], [-10.96, 0.0, 18.28], [-13.15, 0.0, 20.47], [-10.96, 4.65, 20.47], [-13.15, 3.1, 20.47], [-10.96, 3.1, 22.66], [-13.15, 1.55, 22.66], [-10.96, 0.0, 22.66], [-13.15, 6.19, 24.9], [-10.96, 4.66, 24.86], [-13.15, 3.09, 24.85], [-10.97, 3.13, 27.05], [-13.15, 1.53, 27.08], [-10.94, 0.03, 27.13], [-13.15, 0.13, 29.42], [-10.87, 4.67, 29.22], [-13.15, 3.2, 29.18], [-8.77, 0.01, 7.32], [-6.57, 4.6, 7.47], [-8.77, 3.12, 7.24], [-6.57, 3.09, 9.5], [-8.77, 1.53, 9.53], [-6.57, 0.01, 9.51], [-8.77, 6.19, 11.71], [-6.57, 4.65, 11.71], [-8.77, 3.09, 11.71], [-6.57, 3.1, 13.9], [-8.77, 1.55, 13.9], [-6.57, 0.0, 13.9], [-8.77, 6.2, 16.09], [-6.57, 4.65, 16.09], [-8.77, 3.1, 16.09], [-6.57, 3.1, 18.28], [-8.77, 1.55, 18.28], [-6.57, 0.0, 18.28], [-8.77, 0.0, 20.47], [-6.57, 4.65, 20.47], [-8.77, 3.1, 20.47], [-6.57, 3.1, 22.66], [-8.77, 1.55, 22.66], [-6.57, 0.0, 22.66], [-8.77, 6.18, 24.86], [-6.58, 4.65, 24.83], [-8.78, 3.09, 24.83], [-6.56, 3.08, 26.96], [-8.76, 1.52, 27.01], [-6.56, 0.0, 27.05], [-8.68, 0.17, 29.36], [-6.54, 4.67, 29.16], [-8.71, 3.2, 29.02], [-4.38, 0.01, 7.32], [-2.19, 4.6, 7.47], [-4.38, 3.12, 7.24], [-2.19, 3.09, 9.5], [-4.38, 1.53, 9.53], [-2.19, 0.01, 9.51], [-4.38, 6.19, 11.71], [-2.19, 4.65, 11.71], [-4.38, 3.09, 11.71], [-2.19, 3.1, 13.9], [-4.38, 1.55, 13.9], [-2.19, 0.0, 13.9], [-4.38, 6.2, 16.09], [-2.19, 4.65, 16.09], [-4.38, 3.1, 16.09], [-2.19, 3.1, 18.28], [-4.38, 1.55, 18.28], [-2.19, 0.0, 18.28], [-4.38, 0.0, 20.47], [-2.19, 4.65, 20.47], [-4.38, 3.1, 20.47], [-2.19, 3.1, 22.66], [-4.38, 1.55, 22.66], [-2.19, 0.0, 22.66], [-4.38, 6.17, 24.84], [-2.19, 4.65, 24.83], [-4.38, 3.08, 24.8], [-2.21, 3.09, 26.96], [-4.38, 1.49, 26.99], [-2.21, 0.0, 27.06], [-4.38, 0.15, 29.36], [-2.24, 4.67, 29.18], [-4.38, 3.16, 29.01], [-17.53, 0.01, 7.32], [-15.34, 4.6, 7.47], [-0.0, 3.12, 7.24], [-15.34, 3.09, 9.5], [-0.0, 1.53, 9.53], [-15.34, 0.01, 9.51], [-0.0, 6.19, 11.71], [-15.34, 4.65, 11.71], [-0.0, 3.09, 11.71], [-15.34, 3.1, 13.9], [0.0, 1.55, 13.9], [-15.34, 0.0, 13.9], [0.0, 6.2, 16.09], [-15.34, 4.65, 16.09], [0.0, 3.1, 16.09], [-15.34, 3.1, 18.28], [0.0, 1.55, 18.28], [-15.34, 0.0, 18.28], [0.0, 0.0, 20.47], [-15.34, 4.65, 20.47], [0.0, 3.1, 20.47], [-15.34, 3.1, 22.66], [0.0, 1.55, 22.66], [-15.34, 0.0, 22.66], [-17.53, 6.18, 24.86], [-15.33, 4.66, 24.86], [-17.52, 3.09, 24.83], [-15.33, 3.12, 27.05], [-0.01, 1.52, 27.01], [-15.36, 0.03, 27.13], [-0.09, 0.17, 29.36], [-15.43, 4.67, 29.23], [-0.06, 3.2, 29.03], [-2.6, 1.4, 43.21], [-0.85, 4.53, 42.6], [-0.85, 0.78, 41.23], [-2.61, 2.99, 41.01], [-2.61, 5.45, 39.65], [-0.86, 2.38, 39.03], [-0.88, 5.59, 35.89], [-2.61, 2.55, 35.11], [-2.46, 6.23, 33.82], [-0.72, 4.04, 33.64], [-0.75, 1.56, 32.28], [-2.51, 4.67, 31.66], [-6.11, 1.4, 43.21], [-4.36, 4.53, 42.6], [-4.35, 0.78, 41.23], [-6.12, 2.99, 41.01], [-6.12, 5.45, 39.65], [-4.37, 2.38, 39.03], [-4.37, 5.63, 35.69], [-6.14, 2.52, 35.15], [-6.28, 6.23, 33.81], [-4.44, 4.04, 33.52], [-4.38, 1.49, 32.3], [-6.26, 4.69, 31.62], [-9.61, 1.4, 43.21], [-7.86, 4.53, 42.6], [-7.86, 0.78, 41.23], [-9.63, 2.99, 41.01], [-9.63, 5.45, 39.65], [-7.87, 2.38, 39.03], [-7.85, 5.59, 35.89], [-9.56, 2.51, 35.39], [-9.67, 0.07, 34.0], [-7.97, 4.03, 33.64], [-7.99, 1.55, 32.27], [-9.83, 4.72, 31.76], [-13.12, 1.4, 43.21], [-11.37, 4.53, 42.6], [-11.37, 0.78, 41.23], [-13.13, 2.99, 41.01], [-13.13, 5.45, 39.65], [-11.38, 2.38, 39.03], [-11.32, 5.67, 36.09], [-13.13, 2.59, 35.48], [-13.12, 0.1, 34.19], [-11.3, 4.06, 33.91], [-11.44, 1.62, 32.51], [-13.13, 4.74, 32.08], [-16.63, 1.4, 43.21], [-14.88, 4.53, 42.6], [-14.87, 0.78, 41.23], [-16.64, 2.99, 41.01], [-16.64, 5.45, 39.65], [-14.89, 2.38, 39.03], [-14.95, 5.68, 36.08], [-16.7, 2.52, 35.4], [-16.6, 0.08, 33.99], [-14.96, 4.07, 33.9], [-14.82, 1.62, 32.51], [-16.42, 4.73, 31.74]], "largest_force_eV_per_A": 0.08}, "notes_on_the_results": {"warnings": ["The Fermi level has reached r²SCAN's own valence band, whose carriers hold it back, so the barriers are less sure. The edges are read just behind the relaxed atoms.", "A negative barrier's size isn't reliable, since the edges were corrected after the charge had settled, and the k-mesh misses the band's extremum. It means that there is little or no barrier, and that the other is about the gap.", "WTe₂ has few states at its Fermi level, which its faces, strain or doping can therefore move, and it's calculated without spin–orbit coupling.", "Relaxation hadn't settled in the joined cell (0.08 eV/Å)."]}, "run_times": ["structure search with the learned potential PET-MAD and D3 (192 atoms): 298 s on 16 vCPUs (AMD EPYC).", "r²SCAN+rVV10 potentials and edges of a bulk crystal in our DFT code (3 atoms): 5 s on 16 vCPUs (AMD EPYC).", "HSE06 band edges of a bulk crystal in our DFT code (3 atoms): 75 s on 16 vCPUs (AMD EPYC).", "r²SCAN+rVV10 relaxation of a slab in our DFT code, 3 runs (192 atoms): 7,074 to 14,732 s each on 60 vCPUs (AMD EPYC, Intel Xeon).", "r²SCAN+rVV10 single point of a slab in our DFT code, 2 runs (132 to 192 atoms): 813 to 6,468 s each on 60 vCPUs (AMD EPYC, Intel Xeon).", "r²SCAN+rVV10 relaxation of a slab in our DFT code (132 atoms): 8,040 s on 16 vCPUs (Intel Xeon).", "r²SCAN+rVV10 relaxation of a slab in our DFT code (60 atoms): 307 s on 16 vCPUs (Intel Xeon).", "r²SCAN+rVV10 single point of a slab in our DFT code (60 atoms): 120 s on 16 vCPUs (Intel Xeon).", "r²SCAN+rVV10 single point of a slab in our DFT code, with no result as it stopped with an error, 2 runs: 8 s each on 16 vCPUs (Intel Xeon)."]}